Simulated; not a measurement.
{"material": "amorphous Al₅₇Si₄₃ oxynitride with 12% N", "family": "silicate, aluminate and oxynitride glasses", "design": {"Al": 57, "Mg": 0, "Sr": 0, "La": 0, "Y": 0, "Sc": 0, "Ta": 0, "Ti": 0, "nitrogen": 12}, "nominal_atomic_percent": {"Al": 21.77, "Si": 16.43, "O": 54.39, "N": 7.42}, "method": "One small cell of this glass, which a learned potential quenched from the melt. r²SCAN in the DFT code relaxed the atoms without spin, in a cell whose volume the potential had set, and HSE06 was run on the result. A gap lies between a cell's highest filled and lowest empty levels at Γ, so tail and defect states count. The formation energy is from the elements' crystals and O₂ and N₂ molecules, with no correction. The quench is many orders of magnitude faster than any real melt's, and the glass has no hydrogen or pores, so a deposited film may be denser or lighter. This composition may crystallise, unmix or lose nitrogen when it is really melted.", "check_against_measurements": "None of these values has been checked against measurements.", "atoms_in_the_cell": {"Al": 18, "N": 6, "O": 44, "Si": 13}, "shows_crystalline_order": false, "formation_energy_ev_per_atom": -2.761, "r2scan_gap_ev": 3.848, "hse06_gap_ev": 4.827, "relaxation": {"converged": true, "steps": 7, "energy_change_ev": -0.076, "largest_force_left_ev_per_angstrom": 0.021}, "structure_from_the_learned_potential": {"cubic_cell_side_angstrom": 10.026, "positions_angstrom": {"Al": [[1.283, 9.692, 8.523], [5.261, 7.792, 2.295], [3.534, 7.412, 5.018], [7.964, 9.221, 1.735], [1.454, 5.817, 3.389], [6.838, 7.697, 4.56], [1.186, 8.591, 3.505], [0.047, 7.862, 5.732], [3.553, 1.427, 9.088], [6.167, 6.552, 9.645], [8.269, 5.717, 6.078], [2.514, 4.836, 6.14], [7.538, 1.937, 1.482], [6.623, 0.56, 6.232], [4.862, 2.886, 6.047], [2.084, 2.626, 4.586], [9.212, 0.848, 4.218], [9.027, 0.348, 7.404]], "N": [[7.864, 3.239, 2.81], [1.647, 7.271, 4.74], [3.293, 1.247, 0.84], [9.981, 4.104, 9.044], [1.728, 9.033, 0.122], [8.407, 1.394, 5.94]], "O": [[8.006, 3.806, 7.425], [6.981, 8.119, 2.687], [3.216, 2.559, 3.25], [3.08, 5.803, 2.64], [9.156, 8.502, 0.749], [7.79, 2.777, 9.977], [0.158, 1.182, 8.548], [3.734, 8.81, 5.976], [9.938, 9.305, 4.512], [2.789, 0.283, 7.842], [4.147, 8.829, 1.559], [7.35, 0.09, 7.931], [8.402, 0.653, 2.66], [4.074, 3.844, 1.095], [0.201, 2.377, 3.971], [5.375, 4.067, 7.165], [5.018, 7.415, 4.003], [9.558, 6.242, 7.175], [2.273, 0.973, 5.338], [6.552, 6.171, 6.021], [7.136, 0.37, 0.637], [6.829, 9.23, 5.291], [1.645, 4.497, 4.659], [7.506, 5.424, 9.475], [5.452, 4.652, 3.195], [1.885, 5.369, 7.639], [3.925, 5.941, 5.976], [0.607, 6.659, 9.616], [6.399, 8.286, 9.67], [0.043, 4.903, 2.785], [0.436, 2.929, 6.743], [4.864, 1.106, 6.365], [5.648, 2.167, 2.227], [0.924, 7.358, 2.213], [2.024, 9.839, 2.727], [2.374, 2.685, 8.681], [5.267, 6.297, 1.217], [8.762, 4.188, 5.126], [8.574, 7.097, 5.005], [5.116, 6.398, 8.304], [6.105, 2.728, 4.851], [3.197, 3.229, 5.948], [0.146, 9.006, 7.244], [5.146, 0.721, 8.955]], "Si": [[6.4, 9.842, 9.303], [2.813, 9.714, 1.318], [0.594, 7.863, 0.675], [3.362, 0.285, 6.263], [3.963, 2.372, 1.862], [9.301, 3.735, 3.516], [8.24, 4.043, 9.125], [0.825, 2.769, 8.37], [8.885, 2.992, 6.304], [5.264, 5.639, 6.931], [6.284, 3.268, 3.357], [4.385, 5.127, 2.034], [0.512, 5.632, 8.396]]}}, "structure_relaxed_by_dft": {"cubic_cell_side_angstrom": 10.026, "positions_angstrom": {"Al": [[1.289, 9.679, 8.524], [5.245, 7.796, 2.295], [3.543, 7.393, 5.039], [7.962, 9.216, 1.717], [1.46, 5.805, 3.376], [6.834, 7.73, 4.53], [1.202, 8.585, 3.51], [0.047, 7.836, 5.731], [3.554, 1.432, 9.098], [6.131, 6.555, 9.639], [8.251, 5.717, 6.101], [2.5, 4.824, 6.133], [7.509, 1.931, 1.487], [6.628, 0.596, 6.187], [4.847, 2.888, 6.049], [2.093, 2.615, 4.575], [9.22, 0.842, 4.199], [9.032, 0.358, 7.403]], "N": [[7.877, 3.233, 2.818], [1.658, 7.266, 4.744], [3.301, 1.247, 0.847], [9.972, 4.113, 9.059], [1.715, 9.04, 0.129], [8.432, 1.403, 5.931]], "O": [[8.01, 3.816, 7.419], [6.964, 8.134, 2.672], [3.261, 2.566, 3.267], [3.095, 5.788, 2.657], [9.147, 8.489, 0.738], [7.764, 2.797, 9.99], [0.163, 1.191, 8.543], [3.762, 8.798, 5.997], [9.934, 9.29, 4.511], [2.795, 0.29, 7.85], [4.11, 8.822, 1.594], [7.345, 0.099, 7.909], [8.404, 0.646, 2.644], [4.102, 3.836, 1.092], [0.209, 2.372, 3.949], [5.346, 4.036, 7.21], [5.028, 7.428, 4.016], [9.581, 6.25, 7.151], [2.288, 0.952, 5.328], [6.54, 6.144, 6.075], [7.133, 0.368, 0.624], [6.85, 9.263, 5.26], [1.644, 4.489, 4.647], [7.489, 5.447, 9.438], [5.449, 4.63, 3.206], [1.898, 5.352, 7.646], [3.931, 5.907, 5.971], [0.599, 6.677, 9.593], [6.371, 8.29, 9.643], [0.037, 4.912, 2.764], [0.447, 2.955, 6.752], [4.867, 1.11, 6.367], [5.673, 2.161, 2.237], [0.942, 7.362, 2.208], [1.989, 9.856, 2.72], [2.377, 2.69, 8.689], [5.268, 6.298, 1.23], [8.784, 4.198, 5.125], [8.549, 7.088, 5.002], [5.051, 6.382, 8.323], [6.11, 2.709, 4.87], [3.185, 3.217, 5.948], [0.145, 9.012, 7.244], [5.161, 0.767, 8.957]], "Si": [[6.396, 9.855, 9.289], [2.794, 9.724, 1.326], [0.594, 7.856, 0.676], [3.372, 0.271, 6.271], [3.973, 2.373, 1.863], [9.315, 3.741, 3.505], [8.23, 4.055, 9.135], [0.831, 2.784, 8.373], [8.902, 3.01, 6.301], [5.245, 5.615, 6.962], [6.3, 3.262, 3.372], [4.393, 5.119, 2.039], [0.52, 5.627, 8.391]]}}, "run_times": ["a learned potential's quench at 7 K/ps in LAMMPS, 4 melts to a run, 4 runs (401 to 403 atoms): 4,603 to 5,220 s each on 4 vCPUs (AMD EPYC).", "a learned potential's quench of 6 small cells in LAMMPS (81 atoms): 275 s on 4 vCPUs (AMD EPYC).", "r²SCAN relaxation, 6 runs (76 to 84 atoms): 13 to 25 s each on 16 vCPUs (AMD EPYC).", "r²SCAN single point, 6 runs (76 to 84 atoms): 5 to 8 s each on 16 vCPUs (AMD EPYC).", "HSE06 single point, 6 runs (76 to 84 atoms): 10 to 19 s each on 16 vCPUs (AMD EPYC, Intel Xeon)."]}